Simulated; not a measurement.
{"formula": "Cs2NaAg3F12", "space_group": "R-3", "property": "orbital make-up of the electronic states", "method": {"name": "r²SCAN, with Löwdin's projections of the states", "program": "our DFT code", "known_error": "In our tests on 61 crystals, our DFT code and VASP agreed within 0.05 eV on a centre and 1 point on a share nine times in ten, but another choice of orbitals often changes a share by 10 to 60% of itself, and typically moves a centre by 0.1 eV, or by 0.3 for an early metal's d and 0.7 for a metal's p."}, "notes": ["Our DFT code projects the states on free atoms' orbitals, made orthogonal by Löwdin's method, and our own script averages over energy, so counts and shares are approximate.", "A shell's centre is the mean energy of the middle 80% of its filled states, over all its element's atoms, and its marks are the means around their 10% and 90% points. Its count includes its share of the bonds, so a formally empty shell has one too.", "What a shell has below the lowest energy that is counted, as in the 2s bands of N, O and F, is left out, so its count can be short.", "Energies are from the valence-band top, and states are counted down to −12 eV, or −17 for Cs 5p. A shell may have gaps between its marks, so its centre is a mean and needn't be a level. Weight in a distant band can pull a mark far out, and the centre too.", "The shares of the highest filled and the lowest empty state are means over any states that are degenerate with them. Those within 0.3 eV can differ, since a flatter band nearby can outweigh that state.", "The rest of the states lies in shells that aren't named, such as most elements' outer s, or in no orbital, as between the atoms. Most metals' empty p shells aren't projected on, so their neighbours' counts and shares take in part of that weight.", "The empty d shell of Cs isn't projected on, so the other atoms' shares take in part of that weight.", "These states are calculated without spin–orbit coupling, which would split Cs 5p.", "The remaining notes are on the crystal's structure and ground state.", "In our tests on oxides and fluorides of Cu or Ag that is beyond divalent, the gap in r²SCAN was typically 45 to 65% narrower than HSE06's, which may itself be too wide."], "structure": {"cell": {"a": 7.852, "c": 17.706}, "sites": [["Cs", "6c", 0, 0, 0.3686], ["Na", "3a", 0, 0, 0], ["Ag", "9d", 0.5, 0, 0.5], ["F", "18f", 0.0036, 0.2271, 0.9217], ["F", "18f", 0.0648, 0.8063, 0.2276]], "relaxed_in": "r²SCAN", "starting_structure": "a guess, made by putting other elements into another crystal's structure, and relaxing or resizing it with learned potentials"}, "values": {"filled_shells": {"Cs 5p": {"electrons_per_atom": 6.0, "centre_eV": -4.41, "lower_mark_eV": -4.9, "upper_mark_eV": -3.3}, "Ag 4d": {"electrons_per_atom": 8.9, "centre_eV": -2.89, "lower_mark_eV": -5.2, "upper_mark_eV": -0.3}, "F 2p": {"electrons_per_atom": 5.6, "centre_eV": -1.89, "lower_mark_eV": -4.5, "upper_mark_eV": -0.4}}, "shares_within_0.3_eV_of_the_valence_band_top_percent": {"F 2p": 60, "Ag 4d": 38, "the rest": 2}, "shares_within_0.3_eV_of_the_conduction_band_bottom_percent": {"F 2p": 53, "Ag 4d": 44, "the rest": 3}, "shares_of_the_highest_filled_state_percent": {"F 2p": 61, "Ag 4d": 37, "the rest": 3}, "shares_of_the_lowest_empty_state_percent": {"F 2p": 53, "Ag 4d": 44, "the rest": 4}}, "ground_state": {"method": "r²SCAN", "program": "our DFT code", "energy_above_hull_meV_per_atom": 4, "magnetic_order": "none"}, "notes_on_the_results": {"notes": ["The highest energy at which Cs 5p holds most of the states is −4.07 eV, and the next band begins 0.20 eV above that."]}, "run_times": {"this_property": ["Our DFT code, r²SCAN single point with density of states (18 atoms, 4×4×4 k-mesh, 9×9×9 k-mesh for the density of states): 37 s on 16 vCPUs (Intel Xeon)."]}}